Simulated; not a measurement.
{"material": "amorphous Si₆₉Y₃₁ oxynitride with 18% N", "family": "silicate, aluminate and oxynitride glasses", "design": {"Al": 0, "Mg": 0, "Sr": 0, "La": 0, "Y": 31, "Sc": 0, "Ta": 0, "Ti": 0, "nitrogen": 18}, "nominal_atomic_percent": {"Si": 25.62, "Y": 11.51, "O": 51.55, "N": 11.31}, "method": "One small cell of this glass, which a learned potential quenched from the melt. r²SCAN in the DFT code relaxed the atoms without spin, in a cell whose volume the potential had set, and HSE06 was run on the result. A gap lies between a cell's highest filled and lowest empty levels at Γ, so tail and defect states count. The formation energy is from the elements' crystals and O₂ and N₂ molecules, with no correction. The quench is many orders of magnitude faster than any real melt's, and the glass has no hydrogen or pores, so a deposited film may be denser or lighter. This composition may crystallise, unmix or lose nitrogen when it is really melted.", "check_against_measurements": "None of these values has been checked against measurements.", "atoms_in_the_cell": {"N": 9, "O": 40, "Si": 20, "Y": 9}, "shows_crystalline_order": false, "formation_energy_ev_per_atom": -2.804, "r2scan_gap_ev": 3.877, "hse06_gap_ev": 4.824, "relaxation": {"converged": true, "steps": 10, "energy_change_ev": -0.126, "largest_force_left_ev_per_angstrom": 0.054}, "structure_from_the_learned_potential": {"cubic_cell_side_angstrom": 10.164, "positions_angstrom": {"N": [[0.376, 6.442, 8.52], [6.689, 4.921, 5.407], [4.994, 7.074, 4.886], [9.397, 9.093, 5.796], [6.623, 0.047, 9.924], [5.808, 2.296, 5.157], [7.148, 7.662, 1.435], [4.6, 7.293, 0.129], [6.84, 9.256, 4.613]], "O": [[9.718, 1.21, 3.133], [1.03, 0.961, 1.056], [8.485, 8.119, 9.362], [7.994, 5.44, 8.992], [2.82, 2.562, 9.087], [1.649, 9.75, 5.656], [4.916, 8.627, 2.628], [8.701, 9.886, 1.279], [1.845, 7.795, 0.207], [9.408, 6.306, 0.852], [5.336, 2.656, 10.163], [2.947, 7.284, 8.08], [7.827, 2.569, 9.937], [0.721, 9.026, 2.504], [3.176, 3.432, 1.402], [7.327, 9.85, 7.282], [4.159, 9.589, 4.957], [2.681, 6.986, 3.17], [6.602, 1.892, 2.111], [9.633, 4.382, 6.858], [3.87, 4.629, 4.071], [0.023, 1.189, 7.261], [3.232, 1.662, 5.956], [0.759, 6.214, 5.709], [5.196, 1.143, 7.693], [2.592, 0.819, 3.486], [4.45, 3.534, 7.251], [9.102, 6.909, 3.423], [3.776, 0.817, 0.754], [8.298, 2.892, 4.864], [0.566, 4.308, 3.214], [7.259, 3.066, 7.384], [3.833, 4.905, 9.337], [1.939, 4.489, 7.446], [0.979, 9.081, 8.087], [7.35, 7.322, 6.369], [5.097, 8.772, 8.096], [7.574, 5.073, 2.507], [5.352, 6.249, 7.598], [4.925, 6.052, 2.341]], "Si": [[4.725, 2.086, 6.441], [3.187, 3.908, 8.235], [7.017, 3.323, 5.806], [6.668, 1.69, 0.478], [0.365, 9.871, 6.779], [8.303, 6.462, 2.069], [5.471, 7.451, 1.533], [9.057, 6.555, 9.421], [3.964, 6.196, 3.817], [7.753, 8.869, 6.016], [0.651, 5.452, 7.128], [6.085, 6.35, 6.048], [7.716, 8.957, 0.376], [5.314, 8.678, 4.299], [4.506, 7.356, 8.589], [3.708, 2.329, 0.298], [6.053, 10.05, 8.257], [10.108, 0.171, 1.948], [2.902, 0.41, 4.999], [1.523, 7.727, 8.771]], "Y": [[1.472, 2.565, 2.678], [9.228, 2.755, 8.247], [2.744, 9.393, 1.619], [6.176, 4.351, 8.812], [2.877, 5.838, 0.97], [9.236, 4.913, 4.54], [5.8, 3.921, 3.245], [7.653, 1.037, 3.865], [0.641, 7.934, 4.378]]}}, "structure_relaxed_by_dft": {"cubic_cell_side_angstrom": 10.164, "positions_angstrom": {"N": [[0.379, 6.452, 8.543], [6.679, 4.915, 5.408], [5.014, 7.073, 4.857], [9.428, 9.018, 5.81], [6.645, 0.073, 9.901], [5.8, 2.283, 5.17], [7.157, 7.679, 1.435], [4.606, 7.309, 0.111], [6.882, 9.259, 4.584]], "O": [[9.754, 1.223, 3.193], [1.006, 0.958, 1.075], [8.563, 8.198, 9.423], [7.932, 5.565, 9.016], [2.783, 2.585, 9.053], [1.686, 9.667, 5.649], [4.921, 8.644, 2.616], [8.634, 9.955, 1.376], [1.861, 7.779, 0.216], [9.398, 6.312, 0.88], [5.295, 2.659, 10.148], [2.965, 7.313, 8.074], [7.793, 2.614, 9.941], [0.686, 9.026, 2.499], [3.108, 3.414, 1.366], [7.36, 9.88, 7.247], [4.216, 9.585, 4.988], [2.677, 7.002, 3.171], [6.565, 1.88, 2.092], [9.649, 4.333, 6.948], [3.856, 4.648, 4.047], [0.062, 1.152, 7.185], [3.216, 1.627, 5.959], [0.704, 6.188, 5.734], [5.193, 1.119, 7.689], [2.606, 0.766, 3.492], [4.459, 3.513, 7.246], [9.066, 6.88, 3.448], [3.727, 0.807, 0.687], [8.273, 2.905, 4.864], [0.539, 4.288, 3.229], [7.251, 3.059, 7.389], [3.856, 4.898, 9.326], [1.997, 4.563, 7.414], [1.0, 9.079, 8.105], [7.323, 7.336, 6.378], [5.163, 8.75, 8.063], [7.521, 5.085, 2.48], [5.34, 6.231, 7.587], [4.918, 6.073, 2.315]], "Si": [[4.709, 2.062, 6.441], [3.201, 3.92, 8.213], [7.001, 3.316, 5.811], [6.638, 1.716, 0.465], [0.401, 9.818, 6.758], [8.284, 6.462, 2.082], [5.482, 7.471, 1.52], [9.061, 6.603, 9.456], [3.96, 6.216, 3.804], [7.774, 8.86, 5.994], [0.636, 5.437, 7.158], [6.081, 6.348, 6.042], [7.725, 9.003, 0.407], [5.352, 8.683, 4.284], [4.523, 7.366, 8.566], [3.659, 2.324, 0.262], [6.087, 10.05, 8.231], [10.091, 0.192, 1.993], [2.918, 0.354, 5.007], [1.545, 7.728, 8.786]], "Y": [[1.488, 2.564, 2.735], [9.213, 2.628, 8.22], [2.71, 9.417, 1.619], [6.217, 4.357, 8.84], [2.921, 5.842, 0.954], [9.25, 4.894, 4.572], [5.797, 3.953, 3.285], [7.655, 1.05, 3.824], [0.636, 7.881, 4.346]]}}, "run_times": ["a learned potential's quench at 7 K/ps in LAMMPS, 4 melts to a run, 4 runs (399 to 401 atoms): 2,816 to 3,770 s each on 4 vCPUs (AMD EPYC, Intel Xeon).", "a learned potential's quench of 6 small cells in LAMMPS (78 atoms): 226 s on 4 vCPUs (AMD EPYC).", "r²SCAN relaxation, 6 runs (78 to 81 atoms): 21 to 67 s each on 16 vCPUs (AMD EPYC, Intel Xeon).", "r²SCAN single point, 6 runs (78 to 81 atoms): 6 to 10 s each on 16 vCPUs (Intel Xeon).", "HSE06 single point, 6 runs (78 to 81 atoms): 12 to 49 s each on 16 vCPUs (AMD EPYC, Intel Xeon)."]}